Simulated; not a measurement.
{"property": "nucleation of a metal on a surface: a small cluster, flat against heaped", "metal": "Re", "atoms": 6, "substrate": "monolayer h-BN", "series": ["Re clusters on monolayer h-BN, by the number of atoms", "Clusters of 6 atoms on monolayer h-BN, by the metal", "Clusters of 6 Re atoms, by the substrate"], "slab": "It's one free-standing layer. Its cell has 50 atoms.", "method": "Plane-wave PAW DFT, with a dipole correction, a 2×2 k-mesh and 0.03 eV of Gaussian smearing, from which the energies are extrapolated to none. r²SCAN+rVV10 (cutoff 510 eV) chose the structures. PBEsol (510 eV) and rev-vdW-DF2 (510 eV) relaxed those again wherever they give a value, with no wider search. Each of these has its own lattice constant. HSE06+D3(BJ) (510 eV) gives single points on r²SCAN+rVV10's structures. In the DFT code each final energy had a search for lower electronic states with collinear spins, which doesn't try every magnetic order. There is no spin–orbit, zero-point or thermal term, and no vibrations were calculated. The free atom is in each method's lowest state, which needn't be the real atom's.", "search": "The learned potentials PET-MAD-S v1.6.0 and PET-OMat-S v1.0.0 (with D3) and a third one relaxed 506 random, grown and altered starts, and any that split or came within 4.3 Å of its periodic image was dropped. r²SCAN+rVV10 at 450 eV on a 1×1 k-mesh shifted off Γ began to relax 24 of their low structures, and went on with 6, of which 3 had the full settings. A potential also chose some of the relaxations' steps, but every structure here ends on DFT's own forces (at most 0.06 eV/Å, or 0.08 in the other relaxed methods).", "definitions": "A cluster is heaped if an atom sits on top of others, or stands over 1.2 Å above one and clearly further from the slab, so an upright one counts. Any other is called flat, and can be tilted, puckered or even three-dimensional. Either may be a saddle. One under which a bond of the slab has parted counts apart, as reacted. Reactions, alloying and defects weren't searched for. But for their difference, the energies are of the lower of flat and heaped, and a positive binding is a gain.", "known_errors": "This method missed our own marks against measurements. In r²SCAN+rVV10, dimers' binding on metals had a median error of 47% (0.09 eV; always guessing the measured median gives 34%), too strong in 6 of 14, with the right sign in 10 of 11 changes over 0.1 eV. Lone atoms' binding, nearly all on metals, had a median error of 26% (0.53 eV; always guessing the measured median gives 15%), too strong in 21 of 26, with the right sign in 48 of 62 changes over 0.1 eV. Whether the flat cluster of six is the lower gave the observed wetting in 50 of 59 pairs, and wrongly said 'wets' in 9 and 'does not wet' in 0, while guessing that metals alone are wetted gets 50. No nitride, silica or passivated face was among these. A search of twice the effort from another seed, on 25 random pairs of this sort, ended over 0.1 eV lower for 8 of 129 structures and as much higher for 1 (by at most 1.2 eV, or 11% of that one's binding against free atoms). It found 6 forms that the first hadn't, and missed 3. With a denser mesh (and a metal one layer thicker) or a wider sheet, the binding per atom of 12 clusters of four against free atoms moved by at most 0.09 eV (2%). Heaped less flat moved by at most 0.11 eV (10% of its mean size), but for one case whose new search missed the lowest heap, by 2.0 eV.", "doubts": ["Some of these results are doubtful; see the notes after them."], "note": "Its flat form's atoms differ in height by 1.2 Å, so that form isn't a level layer.", "energies_eV": {"heaped less flat, for the whole cluster (positive if flat is lower)": {"r²SCAN+rVV10": -4.13, "PBEsol": -4.21, "HSE06+D3(BJ)": -3.62}, "binding per atom, against lone adatoms": {"r²SCAN+rVV10": 4.1, "PBEsol": 5.13, "rev-vdW-DF2": 4.48, "HSE06+D3(BJ)": 3.35}, "binding of the last atom, against a lone adatom": {"r²SCAN+rVV10": 6.8, "PBEsol": 7.87, "rev-vdW-DF2": 7.17}, "energy per atom over the bulk metal": {"r²SCAN+rVV10": 3.64, "PBEsol": 3.55, "rev-vdW-DF2": 3.41}, "binding per atom, against free atoms": {"r²SCAN+rVV10": 4.32, "PBEsol": 5.23, "rev-vdW-DF2": 4.67, "HSE06+D3(BJ)": 3.7}, "binding against two clusters, of 4 and 2 atoms": {"r²SCAN+rVV10": 8.33, "PBEsol": 8.93, "rev-vdW-DF2": 8.16, "HSE06+D3(BJ)": 7.59}, "binding against two clusters, of 3 and 3 atoms": {"r²SCAN+rVV10": 9.55, "PBEsol": 9.86, "rev-vdW-DF2": 9.16}}, "agreement_on_the_sign": {"heaped less flat, for the whole cluster (positive if flat is lower)": "all 3 methods agree", "binding per atom, against lone adatoms": "all 4 methods agree"}, "changes_of_form": ["In rev-vdW-DF2 the flat cluster became heaped."], "structures_in_r²SCAN+rVV10": {"surface_cell_ang": [[12.5, 0.0], [6.25, 10.82]], "flat": {"shape": "planar", "raised_atoms": 0, "distances_between_neighbours_ang": [2.21, 2.27, 2.28, 2.32, 2.36, 2.37, 2.52, 2.84, 2.93], "each_atom's_nearest_in_the_slab_ang": ["B 2.25", "N 2.17, B 2.45", "N 2.58, B 2.93, B 2.95", "B 3.40", "N 2.22, B 2.54", "B 3.41"], "heights_over_the_clean_slab's_highest_atom_but_H_ang": [2.23, 2.09, 2.59, 3.02, 2.5, 3.27], "largest_move_of_a_slab_atom_but_H_ang": 0.46, "bader_charge_e": 0.56, "atoms'_Hirshfeld_moments_muB": [-0.1, 0.0, 1.2, -0.6, 1.1, 0.2], "moment_of_the_cell_muB": 2.0, "highest_filled_and_lowest_empty_level_on_the_mesh_from_the_vacuum_eV": [-4.64, -3.87], "binding_within_the_cluster_lifted_off_and_frozen_eV": 19.93, "binding_of_that_frozen_cluster_to_the_slab_eV": 1.86, "distance_to_its_periodic_image_ang": 7.9, "atoms_from_its_middle_ang": ["Re -1.59 -1.89 -0.38", "Re -1.34 0.61 -0.53", "Re 0.48 -2.58 -0.03", "Re 0.60 -0.27 0.41", "Re -0.03 2.54 -0.12", "Re 1.88 1.60 0.66"], "nearest_slab_atoms_ang": ["N -1.47 0.97 -2.66", "N -0.19 3.16 -2.24", "B -1.43 -1.84 -2.63", "B -1.49 2.40 -2.19", "N 1.02 -3.29 -2.45", "N -1.49 -3.33 -2.58", "B -0.19 0.26 -2.86", "B -2.76 0.27 -2.73", "B 1.06 2.42 -2.55", "N -2.75 -1.17 -2.82", "B 1.03 -1.85 -2.82", "B -0.24 -4.04 -2.50", "B -0.22 4.63 -2.35", "N -0.20 -1.17 -3.08", "B -2.74 -4.05 -2.61", "B 2.28 -4.04 -2.46", "N 1.04 1.02 -2.93", "B -3.99 -1.88 -2.75"]}, "heaped": {"shape": "three-dimensional", "raised_atoms": 3, "distances_between_neighbours_ang": [2.42, 2.42, 2.42, 2.42, 2.42, 2.42, 2.42, 2.42, 2.42, 2.44, 2.44, 2.44], "each_atom's_nearest_in_the_slab_ang": ["B 4.21", "N 2.34, B 2.45", "B 4.21", "N 2.34, B 2.45", "B 4.21", "N 2.34, B 2.45"], "heights_over_the_clean_slab's_highest_atom_but_H_ang": [4.67, 2.7, 4.67, 2.7, 4.67, 2.7], "largest_move_of_a_slab_atom_but_H_ang": 0.7, "bader_charge_e": 0.43, "atoms'_Hirshfeld_moments_muB": [0.7, -0.1, 0.7, -0.1, 0.7, -0.1], "moment_of_the_cell_muB": 2.0, "highest_filled_and_lowest_empty_level_on_the_mesh_from_the_vacuum_eV": [-4.27, -3.74], "binding_within_the_cluster_lifted_off_and_frozen_eV": 23.76, "binding_of_that_frozen_cluster_to_the_slab_eV": 2.16, "distance_to_its_periodic_image_ang": 10.1, "atoms_from_its_middle_ang": ["Re 1.21 -0.70 0.98", "Re -1.22 0.70 -0.98", "Re 0.00 1.40 0.98", "Re 0.00 -1.41 -0.98", "Re -1.21 -0.70 0.98", "Re 1.22 0.70 -0.98"], "nearest_slab_atoms_ang": ["N 1.29 0.74 -3.32", "N -1.29 0.74 -3.32", "N 0.00 -1.49 -3.32", "B 0.00 0.00 -2.99", "B 1.25 2.18 -3.56", "B 2.51 0.00 -3.56", "B -2.52 0.00 -3.56", "B -1.27 -2.18 -3.56", "B 1.26 -2.18 -3.56", "B -1.26 2.18 -3.56"]}}, "states_in_HSE06+D3(BJ)": {"flat": {"moment_of_the_cell_muB": 2.0, "highest_filled_and_lowest_empty_level_on_the_mesh_from_the_vacuum_eV": [-4.73, -3.48]}, "heaped": {"moment_of_the_cell_muB": 2.0, "highest_filled_and_lowest_empty_level_on_the_mesh_from_the_vacuum_eV": [-4.41, -3.52]}, "clean slab": {"band_edges_from_the_vacuum_on_a_3x3_mesh_through_Gamma_eV": [-6.57, -0.9]}, "D3's_part_of_heaped_less_flat_which_can_jump_with_coordination_eV": 0.88}, "lone_adatom": {"binding_against_the_free_atom_eV": {"r²SCAN+rVV10": 0.22, "PBEsol": 0.1, "rev-vdW-DF2": 0.19, "HSE06+D3(BJ)": 0.35}, "in_r²SCAN+rVV10": {"each_atom's_nearest_in_the_slab_ang": ["B 3.53"], "heights_over_the_clean_slab's_highest_atom_but_H_ang": [3.24], "largest_move_of_a_slab_atom_but_H_ang": 0.03, "bader_charge_e": 0.03, "atoms'_Hirshfeld_moments_muB": [4.9], "moment_of_the_cell_muB": 5.0, "highest_filled_and_lowest_empty_level_on_the_mesh_from_the_vacuum_eV": [-4.74, -2.85]}}, "free_atom's_unpaired_electrons": {"r²SCAN+rVV10": 5.0, "PBEsol": 5.0, "rev-vdW-DF2": 5.0, "HSE06+D3(BJ)": 5.0}, "bulk_metal_cohesive_energy_eV": {"r²SCAN+rVV10": 7.96, "PBEsol": 8.79, "rev-vdW-DF2": 8.08}, "clean_slab_in_r²SCAN+rVV10": {"band_edges_from_the_vacuum_on_a_3x3_mesh_through_Gamma_eV": [-6.04, -0.84]}, "other_runs": "Those of the lone adatom, the clean slab and the other references are in this pair's record of two atoms, and each smaller cluster's in its own.", "notes_on_the_results": {"doubts": ["The program questioned the state or energy of the flat cluster of 5 in rev-vdW-DF2 (reoriented_spins), the flat cluster in HSE06+D3(BJ) (dispersion_reference_change) and the heaped cluster in HSE06+D3(BJ) (dispersion_reference_change)."]}, "run_times": ["relaxations with a learned potential, and not DFT, 5 runs (56 atoms): 1 to 32 s each on one shared H100.", "search for a cluster's structures on the learned potential PET-MAD-S v1.6.0 (56 atoms): 502 s on 8 vCPUs (AMD EPYC).", "search for a cluster's structures on the learned potential PET-OMat-S v1.0.0 (56 atoms): 386 s on 8 vCPUs (AMD EPYC).", "r²SCAN+rVV10 points of a first look at a cluster, in the DFT code, 9 runs (56 atoms): 139 to 378 s each on 8 vCPUs (AMD EPYC, Intel Xeon).", "r²SCAN+rVV10 points of a first look at a cluster (first steps chosen on PET-OMat-S v1.0.0, corrected to them), in the DFT code, 10 runs (56 atoms): 131 to 418 s each on 8 vCPUs (AMD EPYC, Intel Xeon).", "r²SCAN+rVV10 points of a first look at a cluster (first steps chosen on PET-MAD-S v1.6.0, corrected to them), in the DFT code, 5 runs (56 atoms): 157 to 425 s each on 8 vCPUs (AMD EPYC, Intel Xeon).", "r²SCAN+rVV10 points that relax a cluster (first steps chosen on PET-OMat-S v1.0.0, corrected to them), in the DFT code, 4 runs (56 atoms): 237 to 1,030 s each on 8 vCPUs (Intel Xeon).", "r²SCAN+rVV10 points that relax a cluster, in the DFT code, 2 runs (56 atoms): 109 to 169 s each on 8 vCPUs (AMD EPYC, Intel Xeon).", "r²SCAN+rVV10 points that relax a cluster, with the search for lower states (first steps chosen on PET-OMat-S v1.0.0, corrected to them), in the DFT code (56 atoms): 421 s on 16 vCPUs (AMD EPYC).", "r²SCAN+rVV10 points that relax a cluster, with the search for lower states, in the DFT code, 2 runs (56 atoms): 700 to 883 s each on 16 vCPUs (Intel Xeon).", "PBEsol points that relax a cluster, with the search for lower states (first steps chosen on PET-OMat-S v1.0.0, corrected to them), in the DFT code (56 atoms): 139 s on 16 vCPUs (AMD EPYC).", "rev-vdW-DF2 points that relax a cluster, with the search for lower states (first steps chosen on PET-OMat-S v1.0.0, corrected to them), in the DFT code (56 atoms): 363 s on 16 vCPUs (AMD EPYC).", "HSE06+D3(BJ) single point of a cluster on its slab, with the search for lower states, in the DFT code, 2 runs (56 atoms): 617 to 1,877 s each on 32 vCPUs (AMD EPYC).", "r²SCAN+rVV10 single points of a cluster lifted off its slab, with the search for lower states, in the DFT code, 2 runs (6 atoms): 350 to 824 s each on 8 vCPUs (AMD EPYC 9755).", "PBEsol points that relax a cluster, with the search for lower states, in the DFT code (56 atoms): 319 s on 16 vCPUs (Intel Xeon).", "rev-vdW-DF2 points that relax a cluster, with the search for lower states, in the DFT code (56 atoms): 212 s on 16 vCPUs (AMD EPYC)."]}